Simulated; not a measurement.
{"formula": "LiLuF4", "space_group": "I4_1/a", "property": "the elastic constants, and the bulk, shear and Young's moduli", "method": {"name": "small strains, starting from the crystal as relaxed in optB88-vdW", "program": "VASP 6.6.1", "run_in": "optB88-vdW", "as_run": ["VASP strained the relaxed crystal, in optB88-vdW."], "in_general": "The cell is strained slightly along each independent direction, its atoms are relaxed, and the elastic constants are read from the stresses, in the ground state's own method and magnetic order. The moduli are Hill's means for a dense polycrystal at 0 K. They say how a perfect crystal gives at first, and nothing of when it yields or breaks. Our DFT code, VASP or ABINIT gives the forces and stresses, and our own scripts fit the constants to them. Outside our DFT code they also relax the atoms, and they correct VASP's stress for its cutoff."}, "notes": ["VASP strained the relaxed crystal, in optB88-vdW."], "caution": "Some of these results are doubtful; see the notes after them.", "values": {"bulk_modulus_in_GPa": null, "shear_modulus_in_GPa": null, "Young's_modulus_in_GPa": null}, "structure": {"origin_choice": 2, "cell": {"a": 5.14, "c": 10.6}, "sites": [["Li", "4a", 0, 0.25, 0.125], ["Lu", "4b", 0, 0.25, 0.625], ["F", "16f", 0.1668, 0.0318, 0.7941]], "relaxed_in": "optB88-vdW", "starting_structure": "a guess, made by putting other elements into another crystal's structure, and relaxing or resizing it with learned potentials"}, "notes_on_the_results": {"notes": ["Stiffness: no reliable result. Two cells with opposite strains lie on average 0.04 meV per atom lower than they would if their stress were linear in the strain, so the stresses give no reliable elastic constants. That happens where the atoms are about to shift off their places, and any strain of that kind tips them.", "A linear fit to the stresses all the same gives, in GPa, C₁₁ = 134, C₁₂ = 57.1, C₁₃ = 65.3, C₃₃ = 172, C₄₄ = 40.5, C₆₆ = 22.8, C₁₆ = 12.3 (atoms relaxed under strains of about 1%, x along a and y in the plane of a and b). Hill's mean of those gives a bulk modulus of 89.9 GPa and a shear modulus of 34.9 GPa. These numbers may be far off, and don't count as results."]}, "run_times": {"this_calculation": ["The learned potential PET-OMat, finite-difference Hessian to precondition DFT's relaxation, 5 runs (12 atoms): 9 to 10 s each on 4 vCPUs (Intel Xeon), summing to 46 s.", "VASP, optB88-vdW relaxation in a fixed cell for the elastic constants, 5 runs (12 atoms, 128 k-points): from 1.9 min (2 steps) to 8.9 min (4 steps) on 16 vCPUs, summing to 25 min.", "Together these used 6.6 vCPU-hours."]}}